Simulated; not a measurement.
{"material": "P4/nmm ZrSiSe(001) on P4₂/mnm PbO₂(100)", "family": "metals on semiconductors and insulators", "design": {"substrate": "PbO2", "film": "ZrSiSe", "fit": 1}, "method": "Our DFT code. r²SCAN+rVV10 with PAW at 480 eV and a dipole correction, on two stoichiometric slabs that meet at one interface, in vacuum. A metal's slab is about 12 Å thick, and another's about 18 to 22 Å, or less in the densest crystals. The learned potential PET-MAD, with D3, thins the strained film, relaxes each slab's far face, and searches the placings of a few stored endings. It moves a magnetic metal, and some other magnets, only as a whole, and those thin as a usual metal does. For up to three pairs of endings, DFT then relaxes up to 6 Å on each side of the interface, with the rest of the film rigid, and the same atoms of each slab alone. The values are those of the pair with the highest work of separation less the cost of its two cuts, which is the potential's less what the bare slabs gain in DFT. Band edges are the unstrained bulk crystals' in HSE06, plus spin–orbit shifts from r²SCAN in VASP where an element is as heavy as Cu (in a magnet, only with Se, Br, Te or I). They are lined up by the atoms' potentials in each slab's middle, and followed to the interface along any field there. Where a metal's carriers enter r²SCAN's own bands, they are read just behind the relaxed atoms. The crystals were relaxed once beforehand in VASP's r²SCAN+rVV10, and PET-MAD ranked their faces.", "check_against_measurements": {"summary": "The barriers were compared with published measurements on 249 pairs, whatever face was measured and with a pair's two barriers related by its measured gap, and were 0.45 eV off for electrons and 0.53 for holes (root mean square), with the largest misses on wide gaps. Their differences between two substrates under one metal beat predicting none, though for electrons only narrowly without the gaps of over 5 eV, but those between two metals on one substrate didn't: they were 0.44 eV off against 0.38, though 70% of those measured at 0.2 eV or more had the right sign. The works were compared with those of 62 pairs, mostly from liquid drops on ceramics or glass and then raised by 28% (the median by which the solid metals' calculated surface energies exceed their liquids' measured surface tensions), and were 0.76 J/m² too high on average, most of all on nitrides, SiC and diamond, and their differences were worse than predicting none (1.04 against 0.54 J/m²). The dipole is unchecked. Where two metals' barriers were calculated to differ by 0.65 eV or more, the measured difference was typically a third of that, so a ranking of metals is the calculation's, and may not hold in real contacts. The 25 electron barriers that were calculated at 0.6 eV or less, with 1.5 eV or more for holes, were 0.5 eV too low on average. About a fifth of the library was added after this comparison: most of its magnets, ordered alloys and semimetals, every crystal of over 24 atoms, and those with Pr, Nd or a noble gas. Eleven electron barriers with those metals, seven of them Cr's, were then 0.77 eV off, or 0.43 without Cr on BN, which was 2.2 eV too low. Three more were stopped unfinished.", "properties": {"electron barrier": {"bar": "missed, with an error in a change of substrate of 0.63 eV, against a bar of 0.40 and 1.31 for predicting no change", "least_change_taken_as_resolved": "0.65 eV"}, "hole barrier": {"bar": "missed, with an error in a change of substrate of 0.80 eV, against a bar of 0.40 and 1.71 for predicting no change", "least_change_taken_as_resolved": "0.8 eV"}}, "failed": {"a barrier's change between two metals on one substrate": "an error of 0.44 eV, against a bar of 0.40 and 0.38 for predicting no change", "work of separation": "an error in a change of 1.04 J/m², against a bar of 0.45 and 0.54 for predicting no change"}}, "known_limit": "Against measurements of liquid metals on crystals with a gap, this method's works of separation did worse than predicting no change. They are those of ideal, clean faces, and can be many times the measured ones, above all on diamond, SiC and nitrides.", "no_result": "PbO₂ has no gap in HSE06 with spin–orbit coupling.", "run_times": ["r²SCAN+rVV10 potentials and edges of a bulk crystal in our DFT code (6 atoms): 19 s on 16 vCPUs (Intel Xeon).", "HSE06 band edges of a bulk crystal in our DFT code (6 atoms): 9 s on 16 vCPUs (AMD EPYC).", "structure search with the learned potential PET-MAD and D3 (129 atoms): 362 s on 16 vCPUs (AMD EPYC)."]}